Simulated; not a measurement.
{"material": "P4/nmm CuMnAs(110) on 4H SiC(0001)A", "family": "metals on semiconductors and insulators", "design": {"substrate": "SiC 4H", "film": "CuMnAs", "fit": 1}, "method": "One abrupt interface between two stoichiometric slabs in vacuum, at 0 K, with the film strained to the substrate. Indices are on the axes of each space group's standard setting. Each crystal was relaxed beforehand in r²SCAN+rVV10 in VASP. The learned potential PET-MAD ranked its faces and endings, and with D3 chose the arrangement, and but for magnetic metals and some other magnets set the film's thinning and inner displacements and each slab's far face, which DFT holds as they are. r²SCAN+rVV10 in our DFT code (PAW, 480 eV, dipole correction) relaxed up to 6 Å on each side of the interface, and the same atoms of each slab alone, for up to three pairs of endings. The values are those of the pair with the highest work of separation less the cost of its two cuts, which is the potential's less what the bare slabs gain in DFT. Band edges are those of the unstrained bulk crystals in HSE06, plus any spin–orbit shift from r²SCAN in VASP, lined up by the atoms' potentials in each slab's middle, and followed to the interface along any field there.", "check_against_measurements": {"summary": "The barriers were compared with published measurements on 249 pairs, whatever face was measured and with a pair's two barriers related by its measured gap, and were 0.45 eV off for electrons and 0.53 for holes (root mean square), with the largest misses on wide gaps. Their differences between two substrates under one metal beat predicting none, though for electrons only narrowly without the gaps of over 5 eV, but those between two metals on one substrate didn't: they were 0.44 eV off against 0.38, though 70% of those measured at 0.2 eV or more had the right sign. The works were compared with those of 62 pairs, mostly from liquid drops on ceramics or glass and then raised by 28% (the median by which the solid metals' calculated surface energies exceed their liquids' measured surface tensions), and were 0.76 J/m² too high on average, most of all on nitrides, SiC and diamond, and their differences were worse than predicting none (1.04 against 0.54 J/m²). The dipole is unchecked. Where two metals' barriers were calculated to differ by 0.65 eV or more, the measured difference was typically a third of that, so a ranking of metals is the calculation's, and may not hold in real contacts. The 25 electron barriers that were calculated at 0.6 eV or less, with 1.5 eV or more for holes, were 0.5 eV too low on average. About a fifth of the library was added after this comparison: most of its magnets, ordered alloys and semimetals, every crystal of over 24 atoms, and those with Pr, Nd or a noble gas. Eleven electron barriers with those metals, seven of them Cr's, were then 0.77 eV off, or 0.43 without Cr on BN, which was 2.2 eV too low. Three more were stopped unfinished.", "properties": {"electron barrier": {"bar": "missed, with an error in a change of substrate of 0.63 eV, against a bar of 0.40 and 1.31 for predicting no change", "least_change_taken_as_resolved": "0.65 eV"}, "hole barrier": {"bar": "missed, with an error in a change of substrate of 0.80 eV, against a bar of 0.40 and 1.71 for predicting no change", "least_change_taken_as_resolved": "0.8 eV"}}, "failed": {"a barrier's change between two metals on one substrate": "an error of 0.44 eV, against a bar of 0.40 and 0.38 for predicting no change", "work of separation": "an error in a change of 1.04 J/m², against a bar of 0.45 and 0.54 for predicting no change"}}, "known_limit": "Against measurements of liquid metals on crystals with a gap, this method's works of separation did worse than predicting no change. They are those of ideal, clean faces, and can be many times the measured ones, above all on diamond, SiC and nitrides.", "warnings": ["r²SCAN often makes a magnetic metal's moments too large, as it may CuMnAs's.", "Nothing tests how far the two crystals would react in time, or whether this interface could be grown. Other faces, endings or oxygen contents can give very different values."], "caution": "Some of these results are doubtful; see the notes after them.", "substrate": {"formula": "SiC", "space_group": "P6_3mc (4H)", "lattice_lengths_A": [3.074, 3.074, 10.063], "face": "(0001)A", "cells_in_the_ending": 4, "outer_planes_before_relaxing": "C, Si₄ at 1.9 Å, C₄ at 2.5 Å", "on_the_relaxed_bare_face": "each element's outermost atom lies at a depth of 0.0 Å for C and 1.1 Å for Si", "hse06_gap_eV": 3.14, "r2scan_rvv10_gap_without_spin_orbit_coupling_eV": 2.57, "spin_orbit_coupling_included": false, "bare_ionisation_energy_eV": 7.45, "bare_electron_affinity_eV": 4.31}, "film": {"formula": "CuMnAs", "space_group": "P4/nmm", "lattice_lengths_A": [3.777, 3.777, 6.269], "face": "(110)", "cells_in_the_ending": 1, "outer_planes_before_relaxing": "Cu₂, Mn₂As₂ at 1.3 Å, Cu₂ at 2.7 Å", "on_the_relaxed_bare_face": "each element's outermost atom lies at a depth of 0.0 Å for Cu, 1.0 Å for As and 1.2 Å for Mn", "space_group_note": "The group is that without the spins. The cell was relaxed in a magnetic order of lower symmetry.", "note": "The lattice lengths are the unstrained crystal's, and the bare levels the strained film's.", "bare_work_function_eV": 4.15}, "fit": "2 cells of CuMnAs(110) on 8 of SiC(0001)A, with [001] along [11-20], in 65.5 Å² and 220 atoms; the film is strained by −0.3% and −1.9% in the plane and +1.2% along its normal", "values": {"electron_barrier_eV": 1.59, "hole_barrier_eV": 1.55, "work_of_separation_J_per_m2": 2.66, "shortest_distance_across_A": 1.84, "interface_dipole_eV": -1.75}, "standard_errors": {"interface_dipole_eV": 0.09}, "definitions": {"electron_barrier_eV": "The substrate's conduction edge less the Fermi level.", "hole_barrier_eV": "The Fermi level less the substrate's valence edge.", "work_of_separation_J_per_m2": "The energy to part the interface into two relaxed slabs, with the film still strained.", "shortest_distance_across_A": "The shortest distance between an atom of the substrate and one of the film.", "interface_dipole_eV": "How far joining raises the film's levels against the substrate's, from where a common vacuum level puts them.", "standard_errors": "Rough allowances for tied endings, a field in a slab, charge in r²SCAN's bands or a semimetal's gap on the k-mesh. They aren't statistical, and leave out the method's own error."}, "search": ["the learned potential PET-MAD, with D3's dispersion, relaxed 48 placings of 6 pairs of endings, and has a work of separation of 3.48 J/m² for this one", "SiC(0001)A is made neutral by a partly filled outer plane, and ends, before relaxing and in 4 cells of its face, in C, Si₄ at 1.9 Å, C₄ at 2.5 Å", "CuMnAs ends, before relaxing and in one cell of its face, in Cu₂, Mn₂As₂ at 1.3 Å, Cu₂ at 2.7 Å", "the potential has no spin, and was given Ti in place of Mn", "in the search, magnetic CuMnAs kept its bulk's structure throughout"], "other_endings": ["in the same DFT with SiC ending in another arrangement of the same planes, which ranks 0.03 J/m² behind: electron barrier 1.59 eV, hole barrier 1.55 eV, dipole −1.92 eV and work of separation 2.65 J/m², with a bare ionisation energy of 7.63 eV for SiC and Mn–C nearest across (its joined cell's furthest atom, of C, moved 2.87 Å; less sure, for a field in a slab, states deep in a bare slab's gap, a rearranged joined cell, a rearranged bare slab and an unsettled relaxation)", "in the same DFT with CuMnAs ending in Mn₂As₂, Cu₂ at 1.3 Å, Mn₂As₂ at 2.7 Å, which ranks 0.30 J/m² behind: electron barrier 1.25 eV, hole barrier 1.89 eV, dipole −0.97 eV and work of separation 2.47 J/m², with a bare work function of 4.59 eV for CuMnAs and Mn–C nearest across (its joined cell's furthest atom, of As, moved 1.05 Å; less sure, for a field in a slab, states deep in a bare slab's gap, a rearranged bare slab and an unsettled relaxation)", "another pair of endings ties with the first, in this ranking or in the potential's alone, so its values could have come first"], "bonding": "shortest distance across 1.84 Å (Mn–C, the film's atom first); contacts within 1.17 times their covalent radii and 0.7 Å of both atoms' shortest: Mn–C 3.1 per nm² at 1.84–1.86 Å, Cu–C 6.1 per nm² at 2.01–2.04 Å, Cu–Si 10.7 per nm² at 2.46–2.70 Å, Mn–Si 3.1 per nm² at 2.59–2.60 Å", "magnetism": ["bulk CuMnAs is antiferromagnetic, with 4.0 µB on Mn, which came lowest from 8 collinear starts in VASP's r²SCAN before it was relaxed, by 18 meV for each magnetic atom; longer and non-collinear orders weren't tried, and the real crystal's may differ", "in our DFT code's spheres, which differ from VASP's, its magnetic atoms nearest the interface have 2.9 to 3.9 µB on Mn, against 4.0 µB on Mn at the bare face; inside the slab they have 3.8 to 3.9 µB on Mn", "CuMnAs's cells are counted as magnetic ones, and its slab's moments needn't cancel", "with spins started as in the bulk, the joined cell has 3.6 µB, and its parts 0.0"], "moments_of_the_structures_atoms_bohr_magnetons": [0.18, 0.15, 0.32, 0.01, 0.01, 0.01, -0.0, 0.06, 0.06, 0.06, 0.08, 0.0, 0.0, 0.0, 0.0, 0.01, 0.01, 0.02, 0.01, 0.0, 0.0, 0.0, 0.0, 0.0, 0.0, 0.0, 0.0, 0.0, 0.0, 0.0, 0.0, 0.0, 0.0, 0.0, 0.0, 0.0, 0.0, 0.0, 0.0, 0.0, 0.0, 0.0, 0.0, -0.0, 0.0, 0.0, 0.0, -0.0, 0.0, -0.0, 0.0, -0.0, 0.0, 0.0, -0.0, -0.0, 0.0, 0.0, -0.0, -0.0, -0.0, -0.0, 0.0, -0.0, -0.0, -0.0, 0.0, -0.0, 0.0, 0.0, 0.0, -0.01, 0.01, 0.01, 0.0, -0.05, 0.05, 0.01, -0.01, -0.26, 0.18, 0.15, 0.32, 0.01, 0.01, 0.01, -0.0, 0.06, 0.06, 0.06, 0.08, 0.0, 0.0, 0.0, 0.0, 0.01, 0.01, 0.02, 0.01, 0.0, 0.0, 0.0, 0.0, 0.0, 0.0, 0.0, 0.0, 0.0, 0.0, 0.0, 0.0, 0.0, 0.0, 0.0, 0.0, 0.0, 0.0, 0.0, 0.0, 0.0, 0.0, 0.0, 0.0, -0.0, 0.0, 0.0, -0.0, -0.0, 0.0, 0.0, -0.0, -0.0, 0.0, -0.0, -0.0, -0.0, 0.0, -0.0, -0.0, 0.0, 0.0, -0.0, 0.0, 0.0, 0.0, -0.0, 0.0, -0.0, -0.0, -0.0, 0.0, -0.01, -0.0, -0.01, 0.01, -0.0, -0.01, 0.01, -0.01, 0.22, 4.03, -4.03, 0.02, -0.02, -0.0, -0.0, 3.85, -3.86, 0.0, -0.0, -0.0, 0.0, 3.85, -3.88, 0.01, -0.0, -0.0, -0.0, 3.86, -3.85, -0.0, -0.03, -0.02, 0.01, 3.91, -2.92, 0.05, -0.04, -0.01, 0.05, 4.03, -4.03, 0.02, -0.02, -0.0, 0.0, 3.85, -3.86, 0.0, -0.0, -0.0, -0.0, 3.87, -3.85, 0.0, -0.0, 0.0, 0.0, 3.8, -3.82, 0.03, 0.0, 0.02, -0.0, 2.86, -3.91, 0.06, -0.07, 0.01, -0.08], "structure": {"cell_A": [[6.148, 0.0, 0.0], [0.0, 10.649, 0.0], [0.0, 0.0, 50.4]], "symbols": "C C C Si Si Si Si C C C C Si Si Si Si C C C C Si Si Si Si C C C C Si Si Si Si C C C C Si Si Si Si C C C C Si Si Si Si C C C C Si Si Si Si C C C C Si Si Si Si C C C C Si Si Si Si C C C C Si Si Si Si C C C C Si Si Si Si C C C C Si Si Si Si C C C C Si Si Si Si C C C C Si Si Si Si C C C C Si Si Si Si C C C C Si Si Si Si C C C C Si Si Si Si C C C C Si Si Si Si C C C C Si Si Si Si C C C C Si Si Si Si C Mn Mn As As Cu Cu Mn Mn As As Cu Cu Mn Mn As As Cu Cu Mn Mn As As Cu Cu Mn Mn As As Cu Cu Mn Mn As As Cu Cu Mn Mn As As Cu Cu Mn Mn As As Cu Cu Mn Mn As As Cu Cu Mn Mn As As Cu Cu", "substrate_atoms": 160, "positions_from_the_learned_potential_A": [[3.04, 3.54, 6.54], [1.53, 0.92, 6.53], [0.01, 3.54, 6.54], [0.17, 10.55, 7.05], [4.6, 2.84, 7.04], [2.9, 10.56, 7.04], [1.53, 2.66, 6.97], [6.13, 0.01, 8.95], [4.61, 2.64, 8.95], [3.09, 0.01, 8.95], [1.54, 2.66, 8.96], [1.54, 4.42, 9.56], [3.06, 1.78, 9.56], [4.61, 4.44, 9.56], [0.01, 1.78, 9.56], [1.54, 4.44, 11.45], [3.07, 1.77, 11.45], [4.61, 4.44, 11.45], [6.15, 1.77, 11.45], [0.0, 0.0, 12.08], [4.61, 2.66, 12.08], [3.07, -0.0, 12.08], [1.54, 2.66, 12.08], [0.0, 0.0, 13.96], [4.61, 2.66, 13.96], [3.07, -0.0, 13.96], [1.54, 2.66, 13.96], [4.61, 0.89, 14.59], [3.07, 3.55, 14.59], [1.54, 0.89, 14.59], [6.15, 3.55, 14.59], [4.61, 0.89, 16.48], [3.07, 3.55, 16.48], [1.54, 0.89, 16.48], [6.15, 3.55, 16.48], [0.0, 0.0, 17.11], [4.61, 2.66, 17.11], [3.07, -0.0, 17.11], [1.54, 2.66, 17.11], [0.0, 0.0, 18.99], [4.61, 2.66, 18.99], [3.07, -0.0, 18.99], [1.54, 2.66, 18.99], [1.54, 4.44, 19.62], [3.07, 1.77, 19.62], [4.61, 4.44, 19.62], [6.15, 1.77, 19.62], [1.54, 4.44, 21.52], [3.07, 1.77, 21.52], [4.61, 4.44, 21.52], [6.15, 1.77, 21.52], [0.0, 0.0, 22.14], [4.61, 2.66, 22.14], [3.07, -0.0, 22.14], [1.54, 2.66, 22.14], [0.0, 0.0, 24.02], [4.61, 2.66, 24.02], [3.07, -0.0, 24.02], [1.54, 2.66, 24.02], [4.61, 0.89, 24.66], [3.07, 3.55, 24.66], [1.54, 0.89, 24.66], [6.15, 3.55, 24.66], [4.59, 0.89, 26.54], [3.06, 3.54, 26.56], [1.55, 0.9, 26.55], [6.15, 3.54, 26.58], [6.14, 0.02, 27.09], [4.59, 2.66, 27.17], [3.06, 0.01, 27.2], [1.54, 2.66, 27.23], [6.14, 0.03, 28.92], [4.56, 2.65, 29.06], [3.04, 10.64, 29.15], [1.52, 2.65, 29.18], [1.52, 4.43, 29.88], [3.08, 1.77, 29.9], [4.64, 4.42, 29.67], [6.09, 1.75, 29.66], [0.73, 9.59, 31.3], [6.12, 8.86, 6.54], [4.61, 6.24, 6.53], [3.09, 8.86, 6.54], [3.24, 5.22, 7.05], [1.53, 8.17, 7.04], [5.98, 5.23, 7.04], [4.6, 7.99, 6.97], [3.05, 5.33, 8.95], [1.54, 7.96, 8.95], [0.02, 5.33, 8.95], [4.61, 7.99, 8.96], [4.61, 9.75, 9.56], [6.13, 7.1, 9.56], [1.54, 9.76, 9.56], [3.09, 7.1, 9.56], [4.61, 9.76, 11.45], [6.15, 7.1, 11.45], [1.54, 9.76, 11.45], [3.07, 7.1, 11.45], [3.07, 5.32, 12.08], [1.54, 7.99, 12.08], [6.15, 5.32, 12.08], [4.61, 7.99, 12.08], [3.07, 5.32, 13.96], [1.54, 7.99, 13.96], [6.15, 5.32, 13.96], [4.61, 7.99, 13.96], [1.54, 6.21, 14.59], [-0.0, 8.87, 14.59], [4.61, 6.21, 14.59], [3.07, 8.87, 14.59], [1.54, 6.21, 16.48], [-0.0, 8.87, 16.48], [4.61, 6.21, 16.48], [3.07, 8.87, 16.48], [3.07, 5.32, 17.11], [1.54, 7.99, 17.11], [6.15, 5.32, 17.11], [4.61, 7.99, 17.11], [3.07, 5.32, 18.99], [1.54, 7.99, 18.99], [6.15, 5.32, 18.99], [4.61, 7.99, 18.99], [4.61, 9.76, 19.62], [6.15, 7.1, 19.62], [1.54, 9.76, 19.62], [3.07, 7.1, 19.62], [4.61, 9.76, 21.52], [6.15, 7.1, 21.52], [1.54, 9.76, 21.52], [3.07, 7.1, 21.52], [3.07, 5.32, 22.14], [1.54, 7.99, 22.14], [6.15, 5.32, 22.14], [4.61, 7.99, 22.14], [3.07, 5.32, 24.02], [1.54, 7.99, 24.02], [6.15, 5.32, 24.02], [4.61, 7.99, 24.02], [1.54, 6.21, 24.66], [-0.0, 8.87, 24.66], [4.61, 6.21, 24.66], [3.07, 8.87, 24.66], [1.54, 6.2, 26.55], [0.03, 8.88, 26.52], [4.61, 6.2, 26.55], [3.07, 8.89, 26.55], [3.07, 5.3, 27.19], [1.56, 7.97, 27.16], [0.0, 5.32, 27.17], [4.63, 8.0, 27.08], [3.07, 5.28, 29.1], [1.59, 7.95, 29.08], [0.02, 5.33, 29.07], [4.64, 8.04, 28.92], [4.65, 9.79, 29.6], [6.13, 7.14, 29.61], [1.45, 9.73, 29.64], [3.19, 7.08, 29.64], [3.93, 6.95, 31.29], [1.34, 9.63, 43.87], [3.31, 6.97, 43.87], [3.78, 9.63, 43.87], [0.88, 6.97, 43.87], [5.4, 8.3, 42.51], [5.4, 5.63, 42.51], [1.34, 6.97, 41.16], [3.31, 4.3, 41.16], [3.78, 6.97, 41.16], [0.88, 4.3, 41.16], [5.4, 5.63, 39.81], [5.4, 8.3, 39.81], [1.34, 4.3, 38.46], [3.31, 6.97, 38.46], [3.78, 4.3, 38.46], [0.88, 6.97, 38.46], [5.4, 8.3, 37.11], [5.4, 5.63, 37.11], [1.34, 6.97, 35.76], [3.31, 4.3, 35.76], [3.78, 6.97, 35.76], [0.88, 4.3, 35.76], [5.4, 5.63, 34.4], [5.4, 8.3, 34.4], [1.34, 4.3, 33.05], [3.31, 6.97, 33.05], [3.78, 4.3, 33.05], [0.88, 6.97, 33.05], [5.4, 8.3, 31.7], [5.4, 5.63, 31.7], [1.34, 4.3, 43.87], [3.31, 1.64, 43.87], [3.78, 4.3, 43.87], [0.88, 1.64, 43.87], [5.4, 2.97, 42.51], [5.4, 0.31, 42.51], [1.34, 1.64, 41.16], [3.31, 9.63, 41.16], [3.78, 1.64, 41.16], [0.88, 9.63, 41.16], [5.4, 0.31, 39.81], [5.4, 2.97, 39.81], [1.34, 9.63, 38.46], [3.31, 1.64, 38.46], [3.78, 9.63, 38.46], [0.88, 1.64, 38.46], [5.4, 2.97, 37.11], [5.4, 0.31, 37.11], [1.34, 1.64, 35.76], [3.31, 9.63, 35.76], [3.78, 1.64, 35.76], [0.88, 9.63, 35.76], [5.4, 0.31, 34.4], [5.4, 2.97, 34.4], [1.34, 9.63, 33.05], [3.31, 1.64, 33.05], [3.78, 9.63, 33.05], [0.88, 1.64, 33.05], [5.4, 2.97, 31.7], [5.4, 0.31, 31.7]], "relaxed_positions_A": [[3.04, 3.54, 6.54], [1.53, 0.92, 6.53], [0.01, 3.54, 6.54], [0.17, 10.55, 7.05], [4.6, 2.84, 7.04], [2.9, 10.56, 7.04], [1.53, 2.66, 6.97], [6.13, 0.01, 8.95], [4.61, 2.64, 8.95], [3.09, 0.01, 8.95], [1.54, 2.66, 8.96], [1.54, 4.42, 9.56], [3.06, 1.78, 9.56], [4.61, 4.44, 9.56], [0.01, 1.78, 9.56], [1.54, 4.44, 11.45], [3.07, 1.77, 11.45], [4.61, 4.44, 11.45], [6.15, 1.77, 11.45], [0.0, 0.0, 12.08], [4.61, 2.66, 12.08], [3.07, 0.0, 12.08], [1.54, 2.66, 12.08], [0.0, 0.0, 13.96], [4.61, 2.66, 13.96], [3.07, 0.0, 13.96], [1.54, 2.66, 13.96], [4.61, 0.89, 14.59], [3.07, 3.55, 14.59], [1.54, 0.89, 14.59], [6.15, 3.55, 14.59], [4.61, 0.89, 16.48], [3.07, 3.55, 16.48], [1.54, 0.89, 16.48], [6.15, 3.55, 16.48], [0.0, 0.0, 17.11], [4.61, 2.66, 17.11], [3.07, 0.0, 17.11], [1.54, 2.66, 17.11], [0.0, 0.0, 18.99], [4.61, 2.66, 18.99], [3.07, 0.0, 18.99], [1.54, 2.66, 18.99], [1.54, 4.44, 19.62], [3.07, 1.77, 19.62], [4.61, 4.44, 19.62], [6.15, 1.77, 19.62], [1.54, 4.44, 21.52], [3.07, 1.77, 21.52], [4.61, 4.44, 21.52], [6.15, 1.77, 21.52], [0.0, 0.0, 22.14], [4.61, 2.66, 22.14], [3.07, 0.0, 22.14], [1.54, 2.66, 22.14], [0.0, 0.0, 24.02], [4.61, 2.66, 24.02], [3.07, 0.0, 24.02], [1.54, 2.66, 24.02], [4.61, 0.89, 24.66], [3.07, 3.55, 24.66], [1.54, 0.89, 24.66], [6.15, 3.55, 24.66], [4.6, 0.87, 26.55], [3.06, 3.53, 26.56], [1.54, 0.87, 26.56], [6.15, 3.53, 26.56], [6.14, -0.01, 27.13], [4.59, 2.65, 27.17], [3.07, -0.02, 27.21], [1.53, 2.64, 27.22], [6.14, -0.03, 28.98], [4.57, 2.63, 29.04], [3.07, 10.59, 29.18], [1.51, 2.61, 29.15], [1.53, 4.4, 29.79], [3.08, 1.75, 29.8], [4.68, 4.4, 29.71], [6.08, 1.73, 29.73], [0.82, 9.69, 31.44], [6.12, 8.86, 6.54], [4.61, 6.24, 6.53], [3.09, 8.86, 6.54], [3.24, 5.22, 7.05], [1.53, 8.17, 7.04], [5.98, 5.23, 7.04], [4.6, 7.99, 6.97], [3.05, 5.33, 8.95], [1.54, 7.96, 8.95], [0.02, 5.33, 8.95], [4.61, 7.99, 8.96], [4.61, 9.75, 9.56], [6.13, 7.1, 9.56], [1.54, 9.76, 9.56], [3.09, 7.1, 9.56], [4.61, 9.76, 11.45], [6.15, 7.1, 11.45], [1.54, 9.76, 11.45], [3.07, 7.1, 11.45], [3.07, 5.32, 12.08], [1.54, 7.99, 12.08], [6.15, 5.32, 12.08], [4.61, 7.99, 12.08], [3.07, 5.32, 13.96], [1.54, 7.99, 13.96], [6.15, 5.32, 13.96], [4.61, 7.99, 13.96], [1.54, 6.21, 14.59], [0.0, 8.87, 14.59], [4.61, 6.21, 14.59], [3.07, 8.87, 14.59], [1.54, 6.21, 16.48], [0.0, 8.87, 16.48], [4.61, 6.21, 16.48], [3.07, 8.87, 16.48], [3.07, 5.32, 17.11], [1.54, 7.99, 17.11], [6.15, 5.32, 17.11], [4.61, 7.99, 17.11], [3.07, 5.32, 18.99], [1.54, 7.99, 18.99], [6.15, 5.32, 18.99], [4.61, 7.99, 18.99], [4.61, 9.76, 19.62], [6.15, 7.1, 19.62], [1.54, 9.76, 19.62], [3.07, 7.1, 19.62], [4.61, 9.76, 21.52], [6.15, 7.1, 21.52], [1.54, 9.76, 21.52], [3.07, 7.1, 21.52], [3.07, 5.32, 22.14], [1.54, 7.99, 22.14], [6.15, 5.32, 22.14], [4.61, 7.99, 22.14], [3.07, 5.32, 24.02], [1.54, 7.99, 24.02], [6.15, 5.32, 24.02], [4.61, 7.99, 24.02], [1.54, 6.21, 24.66], [0.0, 8.87, 24.66], [4.61, 6.21, 24.66], [3.07, 8.87, 24.66], [1.55, 6.19, 26.55], [0.02, 8.85, 26.53], [4.61, 6.18, 26.53], [3.07, 8.86, 26.55], [3.08, 5.29, 27.2], [1.55, 7.96, 27.18], [0.02, 5.31, 27.15], [4.62, 7.96, 27.09], [3.1, 5.28, 29.12], [1.56, 7.93, 29.12], [0.04, 5.3, 29.03], [4.62, 7.95, 28.91], [4.66, 9.67, 29.63], [6.11, 7.07, 29.62], [1.47, 9.72, 29.71], [3.16, 7.07, 29.69], [3.83, 7.16, 31.41], [1.33, 9.69, 43.93], [3.3, 7.02, 43.93], [3.76, 9.69, 43.93], [0.86, 7.02, 43.93], [5.39, 8.35, 42.58], [5.39, 5.69, 42.58], [1.33, 7.02, 41.23], [3.3, 4.36, 41.23], [3.76, 7.02, 41.23], [0.86, 4.36, 41.23], [5.39, 5.69, 39.88], [5.39, 8.35, 39.88], [1.33, 4.36, 38.53], [3.3, 7.02, 38.53], [3.76, 4.36, 38.53], [0.86, 7.02, 38.53], [5.39, 8.35, 37.18], [5.39, 5.69, 37.18], [1.31, 6.98, 35.78], [3.32, 4.34, 35.84], [3.77, 7.01, 35.83], [0.84, 4.36, 35.86], [5.41, 5.66, 34.45], [5.39, 8.35, 34.45], [1.36, 4.45, 32.38], [3.32, 7.08, 33.19], [3.7, 4.31, 33.23], [0.87, 6.98, 33.14], [5.36, 8.5, 31.67], [5.18, 5.72, 31.76], [1.33, 4.36, 43.93], [3.3, 1.7, 43.93], [3.76, 4.36, 43.93], [0.86, 1.7, 43.93], [5.39, 3.03, 42.58], [5.39, 0.37, 42.58], [1.33, 1.7, 41.23], [3.3, 9.69, 41.23], [3.76, 1.7, 41.23], [0.86, 9.69, 41.23], [5.39, 0.37, 39.88], [5.39, 3.03, 39.88], [1.33, 9.69, 38.53], [3.3, 1.7, 38.53], [3.76, 9.69, 38.53], [0.86, 1.7, 38.53], [5.39, 3.03, 37.18], [5.39, 0.37, 37.18], [1.31, 1.73, 35.87], [3.31, 9.72, 35.81], [3.78, 1.71, 35.87], [0.85, 9.68, 35.85], [5.39, 0.42, 34.5], [5.36, 3.04, 34.49], [1.3, 9.67, 33.21], [3.28, 1.65, 32.39], [3.75, 9.81, 33.23], [0.97, 1.85, 33.33], [5.37, 3.1, 31.78], [5.65, 0.55, 31.85]], "largest_force_eV_per_A": 0.083}, "notes_on_the_results": {"warnings": ["The slab of SiC carries a field, by which its levels are put 0.22 eV lower at the interface than in its middle. The values are less sure for that.", "Alone, the slab of SiC has states deep in its gap, as a face that isn't fully reconstructed does. Its bare levels, the dipole and the work may therefore be far from a real surface's, and so may the line-up where the crystals hardly bond.", "The joined cell has rearranged, moving an atom of C in SiC by 2.9 Å, and another search could end elsewhere.", "Alone, the slab of SiC has rearranged, moving an atom of C by 1.9 Å. Its bare levels are that slab's, and the work is measured against it.", "Relaxation hadn't settled in the joined cell (0.08 eV/Å)."]}, "run_times": ["structure search with the learned potential PET-MAD and D3 (220 atoms): 864 s on 16 vCPUs (AMD EPYC).", "r²SCAN+rVV10 potentials and edges of a bulk crystal in our DFT code (8 atoms): 9 s on 16 vCPUs (AMD EPYC).", "HSE06 band edges of a bulk crystal in our DFT code (8 atoms): 6 s on 16 vCPUs (AMD EPYC).", "r²SCAN+rVV10 relaxation of a slab in our DFT code, 13 runs (60 to 220 atoms): 192 to 8,315 s each on 16 vCPUs (Intel Xeon).", "r²SCAN+rVV10 single point of a slab in our DFT code, 3 runs (220 atoms): 997 to 1,652 s each on 60 vCPUs (AMD EPYC, Intel Xeon).", "r²SCAN+rVV10 single point of a slab in our DFT code, 4 runs (60 to 160 atoms): 162 to 582 s each on 16 vCPUs (AMD EPYC, Intel Xeon)."]}